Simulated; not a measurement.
{"series": "Reactions with BCl3 in the gas: exchange of ligands, by its B–Cl, at a precursor's N(CH3)2", "what_changes": "the precursor, which may be a fragment of one or the product of its earlier exchanges, and may never have been made", "about": "These values are gathered from the members' own records, and the series may have further members that aren't given here. A pair of members is compared in the methods that have both. The methods disagree on it if two put it in opposite orders, each by more than any stated margin, and it's otherwise too close to tell if one is within that margin. Signs are counted likewise. A percentage is null where the mean size is within the margin. Agreement between methods doesn't show that they're right.", "quantities": [{"quantity": "the reaction's enthalpy at 298 K, in kJ/mol", "methods_and_checks": ["Single points in def2-TZVPD in PySCF, on ωB97X-D3(BJ) structures (or in a few cases ωB97X-V's) that the learned potential OrbMol-v2 proposed, with harmonic thermal terms. Each is one reaction of free molecules in the gas, which was listed by rule, and the pair may react faster in another way. Against measurements on small molecules, ωB97M-V missed three of our five marks. Its reaction enthalpies are off by 7 kJ/mol on average (8%) in 27 cases with no transition metal, which passed, and by 20 (24%) in 14 with one, which missed. Its 16 rates of abstraction are off threefold on average, which passed. Its 12 other rates are off twentyfold, and their changes between like cases by 106%, which missed. The worst are its only two of transition metals: Ti(NMe2)4 with NH3 is ten million times too slow, for no known reason, and Fe(CO)4 with H2, which changes spin, 20,000 times too fast. Its 20 activation energies are off by 7 kJ/mol (42%), which missed. In that order CCSD(T), which lacks that Ti case, is off by 6%, 16%, elevenfold, eightfold and 21%. Four more cases have no calculated rate. Nearly all the rates are of silanes and germanes, and none is of Mo, W, Ru, Rh or Ir, nor of an exchange between centres, a silylation, an addition to an oxo or a transfer of O."], "members": [{"member": "Hf(N(CH3)2)4 + BCl3 → Hf(N(CH3)2)3Cl + BCl2N(CH3)2", "note": "Its own record has doubts.", "ωB97M-V": -183.9, "PW6B95-D3(BJ)": -186.2, "PBE0-D3(BJ)": -183.0, "r²SCAN-D4": -183.2}, {"member": "Mo(N(CH3)2)4 + BCl3 → Mo(N(CH3)2)3Cl + BCl2N(CH3)2", "note": "Its own record has doubts.", "ωB97M-V": -133.2, "PW6B95-D3(BJ)": -136.0, "PBE0-D3(BJ)": -131.0, "r²SCAN-D4": -129.7}, {"member": "Nb((CH3)3CN)(N(CH3)2)3 + BCl3 → Nb((CH3)3CN)(N(CH3)2)2Cl + BCl2N(CH3)2", "note": "Its own record has doubts.", "ωB97M-V": -166.2, "PW6B95-D3(BJ)": -167.4, "PBE0-D3(BJ)": -166.6, "r²SCAN-D4": -165.2}, {"member": "Ta((CH3)3CN)(N(CH3)2)3 + BCl3 → Ta((CH3)3CN)(N(CH3)2)2Cl + BCl2N(CH3)2", "note": "Its own record has doubts.", "ωB97M-V": -159.1, "PW6B95-D3(BJ)": -160.6, "PBE0-D3(BJ)": -160.5, "r²SCAN-D4": -159.5}, {"member": "Ti(N(CH3)2)4 + BCl3 → Ti(N(CH3)2)3Cl + BCl2N(CH3)2", "note": "Its own record has doubts.", "ωB97M-V": -175.1, "PW6B95-D3(BJ)": -177.8, "PBE0-D3(BJ)": -174.0, "r²SCAN-D4": -174.5}], "agreement": {"margin": 4.0, "all methods": {"on_each_member's_sign": {"agree": 5, "disagree": 0}, "on_each_pair's_order": {"agree": 10, "disagree": 0}}, "PW6B95-D3(BJ) against ωB97M-V": {"on_each_member's_sign": {"agree": 5, "disagree": 0}, "on_each_pair's_order": {"agree": 10, "disagree": 0}, "mean_difference": -2.1, "mean_absolute_difference_as_percent_of_the_mean_size": 1.3, "mean_absolute_difference_in_changes_between_members_as_percent_of_their_mean_size": 3.7}, "PBE0-D3(BJ) against ωB97M-V": {"on_each_member's_sign": {"agree": 5, "disagree": 0}, "on_each_pair's_order": {"agree": 10, "disagree": 0}, "mean_difference": 0.48, "mean_absolute_difference_as_percent_of_the_mean_size": 0.7, "mean_absolute_difference_in_changes_between_members_as_percent_of_their_mean_size": 7.4}, "r²SCAN-D4 against ωB97M-V": {"on_each_member's_sign": {"agree": 5, "disagree": 0}, "on_each_pair's_order": {"agree": 10, "disagree": 0}, "mean_difference": 1.08, "mean_absolute_difference_as_percent_of_the_mean_size": 0.8, "mean_absolute_difference_in_changes_between_members_as_percent_of_their_mean_size": 7.0}}}, {"quantity": "the enthalpy of the fastest path's highest saddle over the free reactants at 298 K, in kJ/mol", "methods_and_checks": ["Single points in def2-TZVPD in PySCF, on ωB97X-D3(BJ) structures (or in a few cases ωB97X-V's) that the learned potential OrbMol-v2 proposed, with harmonic thermal terms. Each is one reaction of free molecules in the gas, which was listed by rule, and the pair may react faster in another way. Against measurements on small molecules, ωB97M-V missed three of our five marks. Its reaction enthalpies are off by 7 kJ/mol on average (8%) in 27 cases with no transition metal, which passed, and by 20 (24%) in 14 with one, which missed. Its 16 rates of abstraction are off threefold on average, which passed. Its 12 other rates are off twentyfold, and their changes between like cases by 106%, which missed. The worst are its only two of transition metals: Ti(NMe2)4 with NH3 is ten million times too slow, for no known reason, and Fe(CO)4 with H2, which changes spin, 20,000 times too fast. Its 20 activation energies are off by 7 kJ/mol (42%), which missed. In that order CCSD(T), which lacks that Ti case, is off by 6%, 16%, elevenfold, eightfold and 21%. Four more cases have no calculated rate. Nearly all the rates are of silanes and germanes, and none is of Mo, W, Ru, Rh or Ir, nor of an exchange between centres, a silylation, an addition to an oxo or a transfer of O."], "members": [{"member": "Hf(N(CH3)2)4 + BCl3 → Hf(N(CH3)2)3Cl + BCl2N(CH3)2", "note": "Its own record has doubts.", "ωB97M-V": -162.9, "PW6B95-D3(BJ)": -157.6, "PBE0-D3(BJ)": -149.9, "r²SCAN-D4": -147.3}, {"member": "Mo(N(CH3)2)4 + BCl3 → Mo(N(CH3)2)3Cl + BCl2N(CH3)2", "note": "Its own record has doubts.", "ωB97M-V": -110.7, "PW6B95-D3(BJ)": -111.0, "PBE0-D3(BJ)": -97.8, "r²SCAN-D4": -94.0}, {"member": "Nb((CH3)3CN)(N(CH3)2)3 + BCl3 → Nb((CH3)3CN)(N(CH3)2)2Cl + BCl2N(CH3)2", "note": "Its own record has doubts.", "ωB97M-V": -151.7, "PW6B95-D3(BJ)": -149.8, "PBE0-D3(BJ)": -142.8, "r²SCAN-D4": -139.8}, {"member": "Ta((CH3)3CN)(N(CH3)2)3 + BCl3 → Ta((CH3)3CN)(N(CH3)2)2Cl + BCl2N(CH3)2", "note": "Its own record has doubts.", "ωB97M-V": -146.6, "PW6B95-D3(BJ)": -145.8, "PBE0-D3(BJ)": -137.6, "r²SCAN-D4": -135.3}, {"member": "Ti(N(CH3)2)4 + BCl3 → Ti(N(CH3)2)3Cl + BCl2N(CH3)2", "note": "Its own record has doubts.", "ωB97M-V": -120.2, "PW6B95-D3(BJ)": -118.6, "PBE0-D3(BJ)": -114.9, "r²SCAN-D4": -112.5}], "agreement": {"margin": 4.0, "all methods": {"on_each_member's_sign": {"agree": 5, "disagree": 0}, "on_each_pair's_order": {"agree": 9, "disagree": 0, "too_close_to_tell": 1}}, "PW6B95-D3(BJ) against ωB97M-V": {"on_each_member's_sign": {"agree": 5, "disagree": 0}, "on_each_pair's_order": {"agree": 9, "disagree": 0, "too_close_to_tell": 1}, "mean_difference": 1.86, "mean_absolute_difference_as_percent_of_the_mean_size": 1.4, "mean_absolute_difference_in_changes_between_members_as_percent_of_their_mean_size": 9.1}, "PBE0-D3(BJ) against ωB97M-V": {"on_each_member's_sign": {"agree": 5, "disagree": 0}, "on_each_pair's_order": {"agree": 10, "disagree": 0}, "mean_difference": 9.82, "mean_absolute_difference_as_percent_of_the_mean_size": 7.1, "mean_absolute_difference_in_changes_between_members_as_percent_of_their_mean_size": 14.3}, "r²SCAN-D4 against ωB97M-V": {"on_each_member's_sign": {"agree": 5, "disagree": 0}, "on_each_pair's_order": {"agree": 10, "disagree": 0}, "mean_difference": 12.6, "mean_absolute_difference_as_percent_of_the_mean_size": 9.1, "mean_absolute_difference_in_changes_between_members_as_percent_of_their_mean_size": 16.4}}}]}